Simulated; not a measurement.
{"series": "Adsorption of compounds of B on bare NiSi(010), in the setting Pnma, whose b is the shortest axis", "what_changes": "the ligands", "about": "These values are gathered from the members' own records, and the series may have further members that aren't given here. A pair of members is compared in the methods that have both. The methods disagree on it if two put it in opposite orders, each by more than any stated margin, and it's otherwise too close to tell if one is within that margin. Signs are counted likewise. A percentage is null where the mean size is within the margin. Agreement between methods doesn't show that they're right.", "quantities": [{"quantity": "adsorption energy, in eV", "methods_and_checks": ["Plane-wave PAW DFT, with one adsorbate in a periodic slab's cell. A learned potential proposed the poses, r²SCAN+rVV10 relaxed the best, and the other functionals took its lowest structure, which they relaxed again on metals and left as it was elsewhere, so another form may be lower in them. Each value is for the lowest structure found in which the adsorbate stays whole, counted from the clean slab and the free adsorbate, and is negative for binding. A member that reacted in every start, or in effect in its lowest structure, is missing. Reactions weren't searched for and no barrier was calculated, so a member with no remark on a lower product may be only metastable too. Members can also differ in their cell, as each one's coverage shows, and unlike surfaces in their slab's thickness and in how fully they're ended."], "members": [{"member": "BH3", "note": "0.9 per nm²; B bonded to the surface's Ni at 2.12 Å; counted from a metastable form of the clean slab; counted from the monomer, though its vapour can be largely dimers; its class is unchecked against measurements; its own record has a doubt", "r²SCAN+rVV10": -2.05, "rev-vdW-DF2": -1.77, "vdW-DF2": -0.8, "RPBE": -1.39}, {"member": "BF3", "note": "0.9 per nm²; no bond to the surface; counted from a metastable form of the clean slab; the search also met a lower product of a reaction, at -1.21 eV in r²SCAN+rVV10; its class is unchecked against measurements", "r²SCAN+rVV10": -0.28, "rev-vdW-DF2": -0.19, "vdW-DF2": -0.2}, {"member": "BCl3", "note": "0.9 per nm²; B bonded to the surface's Si at 2.08 Å; counted from a metastable form of the clean slab; the search also met a lower product of a reaction, at -1.98 eV in r²SCAN+rVV10; its class is unchecked against measurements", "r²SCAN+rVV10": -1.64, "rev-vdW-DF2": -1.39}, {"member": "BMe3", "note": "0.9 per nm²; B bonded to the surface's Ni at 2.25 Å; counted from a metastable form of the clean slab; its class is unchecked against measurements; its own record has a doubt", "r²SCAN+rVV10": -0.66, "rev-vdW-DF2": -0.45, "vdW-DF2": -0.34}], "agreement": {"margin": 0.05, "all methods": {"on_each_member's_sign": {"agree": 4, "disagree": 0}, "on_each_pair's_order": {"agree": 6, "disagree": 0}}, "rev-vdW-DF2 against r²SCAN+rVV10": {"on_each_member's_sign": {"agree": 4, "disagree": 0}, "on_each_pair's_order": {"agree": 6, "disagree": 0}, "mean_difference": 0.207, "mean_absolute_difference_as_percent_of_the_mean_size": 17.9, "mean_absolute_difference_in_changes_between_members_as_percent_of_their_mean_size": 9.7}, "vdW-DF2 against r²SCAN+rVV10": {"on_each_member's_sign": {"agree": 3, "disagree": 0}, "on_each_pair's_order": {"agree": 3, "disagree": 0}, "mean_difference": 0.55, "mean_absolute_difference_as_percent_of_the_mean_size": 55.2, "mean_absolute_difference_in_changes_between_members_as_percent_of_their_mean_size": 66.1}}}]}